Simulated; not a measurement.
{"property": "cleavage", "host": "ScN", "host_structure": "rock-salt", "plane": "(2 1 0)", "series": ["The cleavage of rock-salt ScN", "The cleavage of rock-salt crystals on (2 1 0)"], "definition": "The work of separation is the energy to part the crystal at a cut, per unit area, and so is the sum of the two new faces' energies. The rigid one moves the two sides apart with no atom relaxed, and the traction is its slope with the opening. The cut is the one with the lowest relaxed work that was found in the plane's own cell, and the lowest work also counts any wider cell that was searched. Griffith's toughness is the stress intensity at which a sharp mode-I crack on this plane releases the lowest work, by anisotropic elasticity in plane strain. It is given as a range over the directions of the crack's front. It leaves out lattice trapping and plastic flow, so a ductile metal's real toughness is far higher. The z axis is the plane's normal, so a slab's upper face is (2 1 0).", "method": "r²SCAN in VASP 6.6.1 (a patched build), on 32 atoms that are 16.1 Å thick, in a cell of 4.50 × 5.51 Å at 66°, with about 12.5 Å of vacuum once they're apart. The learned potential PET-MAD ranked 2 cuts of the plane's own cell, and searched the lowest for other forms, in 34 relaxations from shakes and bursts of heat. It searched 2 doubled cells likewise, for reconstructions and stepped cuts, in 1588 more. r²SCAN then relaxed the starts that are listed, and every value and structure here is DFT's. No atom was added or removed, and a reconstruction of a longer period would be missed. Forms in which N or O pairs as in a molecule were left out, where there was any other. Proposed forms in which a layer peels off were left out, since in a metastable crystal they begin another phase. So were clean faces on which the search's heat or hard shakes had put an atom on another element's site, or sunk one metal below another, which takes diffusion. The slab's middle, with 8 of its atoms, was held as in the crystal. The rest was relaxed on 12 k-points, and the energy is on 25 k-points, with Gaussian smearing of 0.07 eV and, where its faces differ, a dipole correction. A relaxation had that only if the slab has a gap and its two vacuum levels differ by over 1 eV. The closed cell has the same points in the plane, and its cut was opened by lengthening its third vector. All values are from plane waves to 600 eV and the PAW datasets Sc_sv_GW and N_GW_new. Stresses were corrected for the basis's Pulay stress. Moments, parallel on each face, were tried on the atoms that lose bonds, in the rigid cut and in any low slab with a gap under 0.6 eV. A magnetic state is given if it's over 4 meV lower, so where moments are just setting in, a traction can be too high by a few per cent of the peak. PBEsol and r²SCAN+rVV10 repeated the key energies, and the traction at r²SCAN's peak, as single points on its structures, strained to their own lattices, but for r²SCAN+rVV10, which is on r²SCAN's. HSE06 repeated the relaxed work on the unstrained structures and 12 k-points, with r²SCAN's change to the finer mesh added. The other functionals had the starting moments of r²SCAN's magnetic states, and tried no others. Bader's charges are from critic2. Neighbours are listed out to 2.74 Å, or to 1.22 times the nearest one's distance if that is more, and gaps are those on the k-mesh. There is no spin–orbit coupling, zero-point motion or temperature.", "known_errors": "On the cases calculated so far, the main method missed its check against published measurements, most of them taken from abstracts or at second hand: Griffith's toughness was off by 31% (0.18 MPa√m) at the median of 37 measured planes of brittle crystals, and too low in 25, and the order was right in 92% of the pairs whose measurements differ by over 30%. The plane of lowest toughness was one that is seen to cleave most readily in 36 of 47 crystals. In a sample of planes, a finer k-mesh or a thicker slab moved the work by under 1%, but by 3% where a face reconstructs deeply. Single points in a second code, our DFT code, on the same structures gave most works within 2%, and all within about 4%. With dispersion a slab still attracts its images: twice the vacuum raised such functionals' works by up to 0.013 J/m², which is 3% of a layered crystal's. A harder search of the wider cells was then added wherever a wider form competes, except in metallic elements, but such a plane may have a still lower one. The traction is that of the cut of the lowest rigid work, and on the learned potential another cut's peak is over 10% lower in 4% of planes.", "rigid_work_of_separation_J_per_m2": {"r2SCAN": 5.19, "PBEsol": 5.06, "r2SCAN+rVV10": 5.68}, "relaxed_work_of_separation_J_per_m2": {"r2SCAN": 4.2, "PBEsol": 4.16, "r2SCAN+rVV10": 4.7, "HSE06": 4.14}, "relaxed_work_of_separation_in_a_wider_cell_J_per_m2": {"r2SCAN": 3.8, "PBEsol": 3.76, "r2SCAN+rVV10": 4.33, "HSE06": 3.69}, "agreement_on_the_lowest_work": "The methods span 0.64 J/m², or 16% of their mean size.", "peak_traction_GPa": {"r2SCAN": 33.3, "PBEsol": 33.0, "r2SCAN+rVV10": 34.7}, "agreement_on_the_traction": "The methods span 1.7 GPa, or 5% of their mean size.", "opening_at_the_peak_r2SCAN_ang": 0.56, "Griffith_toughness_r2SCAN_MPa_sqrt_m": [1.24, 1.26], "stiffness_along_the_normal_r2SCAN_GPa": 434, "cut": {"bonds_broken_in_the_cell": "6 Sc–N of 2.25 Å", "outermost_atoms": "1 Sc + 1 N on both faces", "gap_between_its_atomic_planes_ang": 1.01, "bonds_broken_per_nm2": 26.5, "rigid_work_per_broken_bond_r2SCAN_eV": 1.22}, "perfect_crystal_r2SCAN": {"space_group": "Fm-3m (225)", "conventional_cell_to_which_the_indices_refer": {"a_ang": 4.497}, "gap_eV": 0.33, "atoms": [{"element": "Sc", "neighbours_ang": "6 N at 2.249", "bader_charge_e": 1.87}, {"element": "N", "neighbours_ang": "6 Sc at 2.249", "bader_charge_e": -1.87}]}, "rigid_opening_r2SCAN": {"columns": ["opening_ang", "energy_J_per_m2", "traction_GPa", "gap_eV"], "rows": ["0 | 0.0 | -0.19 | 0.32", "0.15 | 0.149 | 18.5 | 0.32", "0.3 | 0.508 | 28.3 | 0.32", "0.45 | 0.968 | 32.5 | 0.34", "0.56 | 1.33 | 33.3 | 0.36", "0.6 | 1.463 | 33.2 | 0.36", "0.8 | 2.11 | 31.1 | 0.41", "1.05 | 2.827 | 26.3 | 0.47", "1.4 | 3.616 | 19.0 | 0.54", "1.9 | 4.344 | 10.9 | 0.58", "2.6 | 4.85 | 4.53 | 0.61", "3.6 | 5.101 | 1.28 | 0.64", "apart | 5.186 | – | 0.65"]}, "starts_on_the_coarser_mesh_r2SCAN": [{"start": "the rigid cut", "work_J_per_m2": 4.2, "ended": "as the one given"}, {"start": "a shake of the best", "work_J_per_m2": 4.2}, {"start": "the potential's lowest", "cells": 2, "cut": "another, which is stepped", "work_J_per_m2": 3.8, "ended": "as the one given"}, {"start": "a shake of the best", "cells": 2, "cut": "another, which is stepped", "work_J_per_m2": 3.8}], "relaxed_slab_r2SCAN": {"ionisation_energy_of_the_highest_filled_level_which_may_be_a_surface_state_eV": 3.72, "outermost_atoms_of_either_face": [{"element": "N", "depth_ang": 0.0, "moved_outwards_ang": -0.09, "moved_sideways_ang": 0.15, "neighbours_ang": "1 Sc at 2.063, 1 Sc at 2.137, 2 Sc at 2.249", "bader_charge_e": -1.83}, {"element": "Sc", "depth_ang": 0.02, "moved_outwards_ang": -0.1, "moved_sideways_ang": 0.18, "neighbours_ang": "1 N at 2.021, 1 N at 2.146, 2 N at 2.249", "bader_charge_e": 1.81}, {"element": "N", "depth_ang": 1.0, "moved_outwards_ang": -0.09, "moved_sideways_ang": 0.07, "neighbours_ang": "1 Sc at 2.021, 1 Sc at 2.177, 1 Sc at 2.191, 2 Sc at 2.249", "bader_charge_e": -1.81}, {"element": "Sc", "depth_ang": 1.02, "moved_outwards_ang": -0.1, "moved_sideways_ang": 0.07, "neighbours_ang": "1 N at 2.063, 1 N at 2.137, 1 N at 2.232, 2 N at 2.249", "bader_charge_e": 1.82}, {"element": "Sc", "depth_ang": 1.78, "moved_outwards_ang": 0.14, "moved_sideways_ang": 0.03, "neighbours_ang": "1 N at 2.137, 1 N at 2.191, 2 N at 2.249, 2 N at 2.371", "bader_charge_e": 1.87}], "structure": {"cell_ang": [[4.497, 0.0, 0.0], [2.249, 5.028, 0.0], [0.0, 0.0, 27.6]], "atoms_ang": ["Sc 0.000 -2.837 6.354", "N -2.249 7.188 6.339", "Sc 0.000 -6.103 7.359", "N -2.249 3.955 7.341", "Sc 0.000 -9.081 8.117", "N -2.249 1.013 8.148", "Sc 0.000 -12.061 9.309", "N -2.249 -1.995 9.288", "Sc 0.000 -15.084 10.282", "N -2.249 -5.030 10.281", "Sc 0.000 -18.118 11.260", "N -2.249 -8.059 11.268", "Sc 0.000 -21.118 12.284", "N -2.249 -11.062 12.284", "Sc 0.000 -24.135 13.289", "N -2.249 -14.079 13.289", "Sc 0.000 -27.152 14.295", "N -2.249 -17.096 14.295", "Sc 0.000 -30.169 15.301", "N -2.249 -20.112 15.301", "Sc 0.000 -33.168 16.325", "N -2.249 -23.115 16.316", "Sc 0.000 -36.203 17.302", "N -2.249 -26.144 17.304", "Sc 0.000 -39.226 18.276", "N -2.249 -29.180 18.296", "Sc 0.000 -42.206 19.467", "N -2.249 -32.187 19.436", "Sc 0.000 -45.184 20.225", "N -2.249 -35.129 20.243", "Sc 0.000 -48.450 21.230", "N -2.249 -38.362 21.245"]}}, "slab_in_the_wider_cell_r2SCAN": {"cell": "4.50 × 10.06 Å", "sort": "a stepped cut, which shares the atoms otherwise between the sides", "slab_gap_eV": 0.57, "ionisation_energy_of_the_highest_filled_level_which_may_be_a_surface_state_eV": 3.74, "outermost_atoms_of_either_face": [{"element": "N", "depth_ang": 0.0, "neighbours_ang": "1 Sc at 2.087, 1 Sc at 2.114, 2 Sc at 2.249", "bader_charge_e": -1.85}, {"element": "Sc", "depth_ang": 0.02, "neighbours_ang": "2 N at 2.086, 2 N at 2.249", "bader_charge_e": 1.82}, {"element": "Sc", "depth_ang": 0.92, "neighbours_ang": "1 N at 2.114, 1 N at 2.196, 1 N at 2.225, 2 N at 2.249", "bader_charge_e": 1.86}, {"element": "N", "depth_ang": 0.92, "neighbours_ang": "1 Sc at 2.085, 1 Sc at 2.197, 2 Sc at 2.249, 1 Sc at 2.260", "bader_charge_e": -1.85}, {"element": "Sc", "depth_ang": 1.82, "neighbours_ang": "1 N at 2.087, 1 N at 2.149, 2 N at 2.249, 1 N at 2.281", "bader_charge_e": 1.83}], "structure": {"cell_ang": [[4.497, 0.0, 0.0], [0.0, 10.056, 0.0], [0.0, 0.0, 29.6]], "atoms_ang": ["Sc 0.000 -2.817 6.420", "Sc 2.249 -46.337 22.269", "N -2.249 7.228 6.402", "N 0.000 -36.271 22.273", "Sc 0.000 -54.503 23.175", "Sc 2.249 -0.927 7.326", "N -2.249 -44.436 23.193", "N 0.000 9.119 7.322", "N -2.249 1.015 8.352", "N 0.000 6.202 8.232", "Sc 0.000 -9.056 8.358", "Sc 2.249 -3.840 8.227", "N -2.249 -1.972 9.289", "N 0.000 2.949 9.331", "Sc 0.000 -12.030 9.329", "Sc 2.249 -7.143 9.341", "N -2.249 -5.042 10.165", "N 0.000 0.015 10.294", "Sc 0.000 -15.123 10.106", "Sc 2.249 -10.059 10.312", "N -2.249 -8.030 11.286", "N 0.000 -3.006 11.285", "Sc 0.000 -18.078 11.309", "Sc 2.249 -13.092 11.277", "N -2.249 -11.062 12.297", "N 0.000 -6.027 12.289", "Sc 0.000 -21.124 12.301", "Sc 2.249 -16.073 12.279", "N -2.249 -14.079 13.289", "N 0.000 -9.050 13.289", "Sc 0.000 -24.135 13.289", "Sc 2.249 -19.107 13.289", "N -2.249 -17.095 14.295", "N 0.000 -12.067 14.295", "Sc 0.000 -27.152 14.295", "Sc 2.249 -22.124 14.295", "N -2.249 -20.112 15.300", "N 0.000 -15.084 15.300", "Sc 0.000 -30.169 15.300", "Sc 2.249 -25.140 15.300", "N -2.249 -23.129 16.306", "N 0.000 -18.101 16.306", "Sc 0.000 -33.185 16.306", "Sc 2.249 -28.157 16.306", "N -2.249 -26.146 17.299", "N 0.000 -21.125 17.306", "Sc 0.000 -36.196 17.294", "Sc 2.249 -31.191 17.316", "N -2.249 -29.178 18.309", "N 0.000 -24.145 18.310", "Sc 0.000 -39.243 18.286", "Sc 2.249 -34.172 18.318", "N -2.249 -32.166 19.430", "N 0.000 -27.166 19.301", "Sc 0.000 -42.197 19.489", "Sc 2.249 -37.205 19.283", "N -2.249 -35.235 20.306", "N 0.000 -30.101 20.264", "Sc 0.000 -45.290 20.266", "Sc 2.249 -40.121 20.254", "Sc 0.000 -48.264 21.237", "Sc 2.249 -43.424 21.368", "N -2.249 -38.222 21.243", "N 0.000 -33.354 21.363"]}}, "run_times": ["r²SCAN relaxation of the crystal, in VASP (2 atoms): 120 s on 16 vCPUs (Intel Xeon).", "a search of cuts and their faces on the learned potential PET-MAD (32 atoms): 122 s on 16 vCPUs (AMD EPYC).", "r²SCAN relaxation of a slab, in VASP (32 atoms): 2,071 s on 16 vCPUs (AMD EPYC).", "r²SCAN trial of moments, in VASP (32 atoms): 1,362 s on 16 vCPUs (AMD EPYC).", "r²SCAN relaxation of a slab, from a shake, in VASP (32 atoms): 2,193 s on 16 vCPUs (Intel Xeon).", "r²SCAN single point of the closed cell, in VASP, 2 runs (32 atoms): 184 to 260 s each on 16 vCPUs (AMD EPYC).", "r²SCAN single point of a slab, in VASP, 3 runs (32 atoms): 412 to 1,470 s each on 16 vCPUs (AMD EPYC, Intel Xeon).", "r²SCAN single point of a partly opened cut, in VASP, 11 runs (32 atoms): 243 to 464 s each on 16 vCPUs (AMD EPYC, Intel Xeon).", "PBEsol relaxation of the crystal, in VASP (2 atoms): 17 s on 16 vCPUs (AMD EPYC).", "PBEsol single point of the closed cell, in VASP (32 atoms): 108 s on 16 vCPUs (Intel Xeon).", "PBEsol single point of a slab, in VASP, 2 runs (32 atoms): 418 to 470 s each on 16 vCPUs (AMD EPYC, Intel Xeon).", "PBEsol single point of a partly opened cut, in VASP (32 atoms): 199 s on 16 vCPUs (Intel Xeon).", "r²SCAN+rVV10 single point of the closed cell, in VASP (32 atoms): 308 s on 16 vCPUs (AMD EPYC).", "r²SCAN+rVV10 single point of a slab, in VASP, 2 runs (32 atoms): 734 to 954 s each on 16 vCPUs (AMD EPYC, Intel Xeon).", "r²SCAN+rVV10 single point of a partly opened cut, in VASP (32 atoms): 403 s on 16 vCPUs (AMD EPYC).", "HSE06 single point of the closed cell, in VASP (32 atoms): 7,994 s on 32 vCPUs (AMD EPYC).", "HSE06 single point of a slab, in VASP, 3 runs (32 to 64 atoms): 4,907 to 27,002 s each on 32 vCPUs (AMD EPYC, Intel Xeon).", "a search of faces in a wider cell on the learned potential PET-MAD, 4 runs (64 atoms): 833 to 3,714 s each on 16 vCPUs (AMD EPYC, Intel Xeon).", "r²SCAN relaxation of a slab, in VASP, 2 runs (64 atoms): 1,772 to 4,119 s each on 32 vCPUs (AMD EPYC, Intel Xeon).", "r²SCAN trial of moments, in VASP (64 atoms): 3,458 s on 32 vCPUs (AMD EPYC).", "r²SCAN relaxation of a slab, from a shake, in VASP (64 atoms): 6,359 s on 32 vCPUs (AMD EPYC).", "r²SCAN single point of a slab, in VASP, 4 runs (64 atoms): 1,426 to 2,973 s each on 32 vCPUs (AMD EPYC, Intel Xeon).", "PBEsol single point of a slab, in VASP, 2 runs (64 atoms): 1,262 to 2,802 s each on 32 vCPUs (AMD EPYC, Intel Xeon).", "r²SCAN+rVV10 single point of a slab, in VASP, 2 runs (64 atoms): 1,430 to 3,352 s each on 32 vCPUs (AMD EPYC).", "r²SCAN phonons and stiffness of the unstrained crystal, in VASP (32 atoms): 415 s on 32 vCPUs (AMD EPYC)."]}